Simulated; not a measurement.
{"title": "O dissolved in Ta₂N, between its sites and at its vacancies", "series": ["Light impurities in Ta₂N, at N vacancies", "Light impurities in Ta₂N, at Ta vacancies", "Light impurities in Ta₂N, between the sites", "O in conducting nitrides, at vacancies", "O in conducting nitrides, between the sites"], "method": "Plane-wave PAW DFT in VASP 6.6.1, in a neutral periodic cell of the ideal crystal, of fixed size, with no spin–orbit coupling. The supercells have no spin, though PBEsol tested the guest's main structures for a moment. The learned potentials PET-OMat-S 1.0 and PET-MAD-S 1.6 proposed structures and shaped the optimiser's steps, and give none of the values. r²SCAN relaxed them with quicker settings: a coarse 2×2×2 k-mesh, a smearing of 0.2 eV, a cutoff of 400 eV, and softer PAW datasets, some with fewer semicore shells. Those also gave the guest's force constants, by central differences with the host held still. Its final energies are single points at 500 eV, with the recommended or harder datasets, on a 5×5×5 mesh in the coarse mesh's density (Harris's energy), extrapolated from a smearing of 0.1 eV to none. For those each structure was given any symmetry that it had within 0.1 Å, and stretched to those datasets' lattice, which was relaxed at 800 eV. r²SCAN+rVV10, PBEsol and RPBE gave single points at those structures on the coarse mesh, stretched to each one's own lattice (for r²SCAN+rVV10 only to first order, by the pressure), and take r²SCAN's correction for the mesh and its force constants. Each relaxed its own gases and elements.", "search": "Each potential relaxed the guest from starts all over the crystal and within 2.8 Å of each vacancy, and shook the lowest forms. Forms with a neighbour of another element in the vacancy, and the guest at that neighbour's site, were also sought. r²SCAN screened the unlike low ones by single points, and relaxed the likeliest. A lower form can be missed, and the guest meets no other defect or guest. Twenty random cases were searched again, harder and from another seed but with the same potentials. They gave no lower interstitial, and one trap that was 0.04 eV lower. ", "definitions": "A solution energy is that of putting one guest atom in the crystal, in the lowest form found, and is positive where that costs energy. It's static unless it has the zero-point energies, of the guest and the gas alone. At a vacancy the guest may take the empty site or lie beside it, and the removed atom joins its own pure element (N₂ gas; body-centred cubic Ta), so those energies are lower in a crystal that is poor in that element, and the sites are not for one equilibrium. A binding energy is that gained when an interstitial guest meets a vacancy that is already there. A solubility is the guests per host atom in equilibrium with 1 bar of each named gas, for an ideal gas and guests that don't meet. Above about −2 it only says how far the guest's activity must fall for the solution to be dilute, and any compound that the guest forms with the host would cap it. Values at a temperature count the guest's own harmonic vibrations and its equivalent places, but not the host's vibrations, expansion, melting or changes of phase, which can be worth a decade or two. A relaxation volume is the defect's swelling of the crystal at a fixed shape: the rise in the cell's pressure times its volume, over the bulk modulus for an even scaling of the perfect crystal. A free crystal's can differ much where the crystal is anisotropic or its atoms shift under pressure, and a small one even in sign. The strain energy is roughly what the even swelling would release, and hasn't been taken off.", "known_errors": "We found no sound measurement for this sort of guest and host, so these values are unchecked. In tests, a still finer mesh moved solution and binding energies by up to 0.07 eV (6%) in eight cases, harder datasets at 600 eV by up to 0.04 eV (1%) in six, and a self-consistent density moved five solution energies by up to 0.03 eV (1%). Seventeen metals' vacancies were within 3% of a second program's. The fine mesh's own correction can be 0.6 eV (20 to 60%), so the other methods, which borrow it, aren't wholly independent. The cell's size wasn't tested. Relaxation volumes come from the coarse mesh, and were up to 12% off for five interstitials, and probably about 20% for copper's vacancy, though one doubtful test gave 50%.", "host": {"name": "Ta₂N", "structure": "ε-Fe₂N type, a hexagonal metal with half its octahedral holes filled", "space_group": "P-31m (162)", "r²SCAN lattice constants, Å": [5.297, 5.297, 4.936], "r²SCAN bulk modulus, under a uniform stretch with no relaxation, GPa": 302, "supercell": "108 sites, about 12 Å or more from their images", "formation energy, eV per atom": {"r²SCAN": -1.01, "r²SCAN+rVV10": -1.06, "PBEsol": -1.05, "RPBE": -0.78}, "r²SCAN mean Bader charges, e": {"Ta": 0.9, "N": -1.81}}, "forms": {"as an interstitial": {"solution energy, eV": {"from O₂ gas": {"static": {"r²SCAN": -1.78, "r²SCAN+rVV10": -1.93, "PBEsol": -1.8, "RPBE": -1.06}, "with zero-point energies": {"r²SCAN": -1.75, "r²SCAN+rVV10": -1.9, "PBEsol": -1.77, "RPBE": -1.03}}, "from H₂O, leaving H₂": {"static": {"r²SCAN": 0.71, "r²SCAN+rVV10": 0.56, "PBEsol": 0.84, "RPBE": 1.3}, "with zero-point energies": {"r²SCAN": 0.48, "r²SCAN+rVV10": 0.33, "PBEsol": 0.61, "RPBE": 1.09}}}, "agreement": "r²SCAN, r²SCAN+rVV10, PBEsol and RPBE put the static solution energy from O₂ gas from -1.93 to -1.06 eV, a spread of 49% of r²SCAN's value.", "log₁₀ of the solubility in this form": {"under O₂": {"100 °C": {"r²SCAN": 18.6, "r²SCAN+rVV10": 20.6, "PBEsol": 18.8, "RPBE": 8.9}, "400 °C": {"r²SCAN": 8.1, "r²SCAN+rVV10": 9.1, "PBEsol": 8.1, "RPBE": 2.7}, "800 °C": {"r²SCAN": 3.2, "r²SCAN+rVV10": 3.9, "PBEsol": 3.2, "RPBE": -0.1}}, "under H₂O and H₂": {"100 °C": {"r²SCAN": -9.7, "r²SCAN+rVV10": -7.7, "PBEsol": -11.5, "RPBE": -17.8}, "400 °C": {"r²SCAN": -6.5, "r²SCAN+rVV10": -5.4, "PBEsol": -7.6, "RPBE": -10.9}, "800 °C": {"r²SCAN": -4.8, "r²SCAN+rVV10": -4.2, "PBEsol": -5.6, "RPBE": -7.6}}}, "r²SCAN's lowest form": {"form": "The guest lies 2.14 Å from the nearest site, which is one of Ta.", "guest's nearest atoms' distances, Å": {"Ta": [2.2, 2.2, 2.2, 2.2, 2.2, 2.2], "N": [2.56, 2.56]}, "guest's Bader charge, e": -1.39, "guest's Bader volume, Å³": 8.5, "quanta of the guest's vibrations, meV": [48, 48, 62], "relaxation volume, Å³": 3.4, "strain energy of the fixed cell, eV": 0.01, "atoms around the guest (x y z from it, Å)": "Ta 1.79 -0.02 1.29; Ta -0.91 -1.54 1.29; Ta -0.88 1.55 1.29; Ta 0.88 1.55 -1.29; Ta 0.91 -1.54 -1.29; Ta -1.79 -0.02 -1.29; N 0.00 0.00 2.56; N 0.00 0.00 -2.56; N 2.60 1.50 0.00; N 0.00 -3.01 0.00; N -2.60 1.50 0.00"}, "other low forms": [{"static energy over that form, eV": {"r²SCAN": 0.05, "r²SCAN+rVV10": 0.1, "PBEsol": 0.25, "RPBE": 0.0}, "in r²SCAN": {"form": "The guest lies 1.64 Å from the nearest site, which is one of Ta.", "guest's nearest atoms' distances, Å": {"Ta": [1.99, 2.0, 2.02, 2.02], "N": [2.24, 2.47, 2.47]}, "guest's Bader charge, e": -1.29, "guest's Bader volume, Å³": 8.1, "quanta of the guest's vibrations, meV": [72, 72, 100], "relaxation volume, Å³": 7.7, "strain energy of the fixed cell, eV": 0.04, "atoms around the guest (x y z from it, Å)": "Ta -0.24 0.00 1.98; Ta 1.85 0.00 -0.74; Ta -1.14 -1.59 -0.51; Ta -1.14 1.59 -0.51; N -2.12 0.00 0.75; N 0.65 1.54 -1.82; N 0.65 -1.54 -1.82; Ta -0.19 0.00 -3.10; Ta 2.43 -1.52 1.87; Ta 2.43 1.52 1.87; N 3.38 0.00 0.68; Ta 1.54 3.05 -0.55; Ta 1.54 -3.05 -0.55"}}]}, "at the N vacancy": {"site": "N has 2 kinds of site, and its lowest vacancy found is on the Wyckoff site 2d with or without the guest.", "lone vacancy's formation energy, eV": {"r²SCAN": 3.34, "r²SCAN+rVV10": 3.51, "PBEsol": 3.45, "RPBE": 2.59}, "solution energy, with the making of the vacancy, eV": {"from O₂ gas": {"static": {"r²SCAN": -0.31, "r²SCAN+rVV10": -0.29, "PBEsol": -0.17, "RPBE": -0.25}, "with zero-point energies": {"r²SCAN": -0.28, "r²SCAN+rVV10": -0.26, "PBEsol": -0.14, "RPBE": -0.21}}, "from H₂O, leaving H₂": {"static": {"r²SCAN": 2.18, "r²SCAN+rVV10": 2.2, "PBEsol": 2.47, "RPBE": 2.12}, "with zero-point energies": {"r²SCAN": 1.95, "r²SCAN+rVV10": 1.97, "PBEsol": 2.25, "RPBE": 1.91}}}, "binding energy, eV": {"static": {"r²SCAN": 1.87, "r²SCAN+rVV10": 1.87, "PBEsol": 1.82, "RPBE": 1.77}, "with zero-point energies": {"r²SCAN": 1.87, "r²SCAN+rVV10": 1.87, "PBEsol": 1.82, "RPBE": 1.77}}, "agreement": "r²SCAN, r²SCAN+rVV10, PBEsol and RPBE put the static binding energy from 1.77 to 1.87 eV, a spread of 5% of r²SCAN's value.", "log₁₀ of the vacancies per host atom that would trap half of the guests": {"100 °C": {"r²SCAN": -25.8, "r²SCAN+rVV10": -25.9, "PBEsol": -25.2, "RPBE": -24.4}, "400 °C": {"r²SCAN": -14.5, "r²SCAN+rVV10": -14.6, "PBEsol": -14.3, "RPBE": -13.7}, "800 °C": {"r²SCAN": -9.3, "r²SCAN+rVV10": -9.3, "PBEsol": -9.2, "RPBE": -8.7}}, "in r²SCAN": {"form": "The guest is on a site of N, 0.0 Å from its centre.", "guest's nearest atoms' distances, Å": {"Ta": [2.2, 2.2, 2.2, 2.2, 2.2, 2.2]}, "guest's Bader charge, e": -1.42, "guest's Bader volume, Å³": 8.8, "quanta of the guest's vibrations, meV": [51, 51, 55], "relaxation volume, Å³": 0.7, "strain energy of the fixed cell, eV": 0.0, "atoms around the guest (x y z from it, Å)": "Ta -1.80 0.01 1.26; Ta -0.89 -1.57 -1.26; Ta -0.91 1.55 -1.26; Ta 0.91 1.55 1.26; Ta 0.89 -1.57 1.26; Ta 1.80 0.01 -1.26; N 0.00 3.06 0.00; N -2.65 -1.53 0.00; N 2.65 -1.53 0.00"}}, "at the Ta vacancy": {"lone vacancy's formation energy, eV": {"r²SCAN": 2.47, "r²SCAN+rVV10": 2.65, "PBEsol": 2.73, "RPBE": 2.2}, "solution energy, with the making of the vacancy, eV": {"from O₂ gas": {"static": {"r²SCAN": -0.85, "r²SCAN+rVV10": -0.81, "PBEsol": -0.56, "RPBE": -0.39}, "with zero-point energies": {"r²SCAN": -0.82, "r²SCAN+rVV10": -0.77, "PBEsol": -0.53, "RPBE": -0.35}}, "from H₂O, leaving H₂": {"static": {"r²SCAN": 1.63, "r²SCAN+rVV10": 1.68, "PBEsol": 2.07, "RPBE": 1.98}, "with zero-point energies": {"r²SCAN": 1.42, "r²SCAN+rVV10": 1.46, "PBEsol": 1.86, "RPBE": 1.77}}}, "binding energy, eV": {"static": {"r²SCAN": 1.54, "r²SCAN+rVV10": 1.53, "PBEsol": 1.49, "RPBE": 1.53}, "with zero-point energies": {"r²SCAN": 1.53, "r²SCAN+rVV10": 1.53, "PBEsol": 1.49, "RPBE": 1.52}}, "agreement": "r²SCAN, r²SCAN+rVV10, PBEsol and RPBE put the static binding energy from 1.49 to 1.54 eV, a spread of 3% of r²SCAN's value.", "log₁₀ of the vacancies per host atom that would trap half of the guests": {"100 °C": {"r²SCAN": -21.5, "r²SCAN+rVV10": -21.5, "PBEsol": -21.0, "RPBE": -21.3}, "400 °C": {"r²SCAN": -12.2, "r²SCAN+rVV10": -12.3, "PBEsol": -12.0, "RPBE": -12.1}, "800 °C": {"r²SCAN": -7.9, "r²SCAN+rVV10": -7.9, "PBEsol": -7.8, "RPBE": -7.8}}, "in r²SCAN": {"form": "The guest lies 2.12 Å from the nearest site, which is one of Ta. Site with no atom of its own within 0.7 Å: Ta (2.1 Å from the guest).", "guest's nearest atoms' distances, Å": {"Ta": [2.15, 2.17, 2.17, 2.18, 2.18], "N": [2.55, 2.58]}, "guest's Bader charge, e": -1.33, "guest's Bader volume, Å³": 9.8, "quanta of the guest's vibrations, meV": [46, 57, 67], "relaxation volume, Å³": -1.6, "strain energy of the fixed cell, eV": 0.0, "atoms around the guest (x y z from it, Å)": "Ta 0.90 -1.45 -1.31; Ta -0.90 1.56 1.21; Ta 0.86 1.54 -1.26; Ta -0.88 -1.49 1.32; Ta 1.77 0.01 1.28; N 0.01 0.04 2.55; N 0.06 0.06 -2.58; N -0.02 -2.94 -0.02; N 2.62 1.54 0.02; N -2.62 1.56 0.01"}}}, "run_times": ["a perfect crystal, relaxed in r²SCAN in VASP, 3 runs (1 to 9 atoms): 60 to 1,404 s each on 32 vCPUs (AMD EPYC, Intel Xeon).", "a perfect crystal, relaxed in PBEsol in VASP, 2 runs (1 to 9 atoms): 65 to 1,198 s each on 32 vCPUs (Intel Xeon).", "a perfect crystal, relaxed in RPBE in VASP, 2 runs (1 to 9 atoms): 53 to 1,016 s each on 32 vCPUs (AMD EPYC, Intel Xeon).", "a perfect crystal, relaxed in r²SCAN+rVV10 in VASP, 2 runs (1 to 9 atoms): 73 to 1,318 s each on 32 vCPUs (AMD EPYC).", "a reference gas, relaxed in r²SCAN in VASP, with its vibrations, 4 runs (2 to 3 atoms): 197 to 478 s each on 16 vCPUs (AMD EPYC).", "a reference gas, relaxed in PBEsol in VASP, with its vibrations, 4 runs (2 to 3 atoms): 131 to 297 s each on 16 vCPUs (AMD EPYC, Intel Xeon).", "a reference gas, relaxed in RPBE in VASP, with its vibrations, 4 runs (2 to 3 atoms): 90 to 297 s each on 16 vCPUs (AMD EPYC, Intel Xeon).", "a reference gas, relaxed in r²SCAN+rVV10 in VASP, with its vibrations, 4 runs (2 to 3 atoms): 550 to 1,448 s each on 16 vCPUs (AMD EPYC).", "single points in r²SCAN and r²SCAN+rVV10 in VASP, with Bader charges by critic2, and r²SCAN's levels on the fine mesh, 9 runs (107 to 109 atoms): 2,813 to 5,940 s each on 32 vCPUs (AMD EPYC, Intel Xeon).", "a PBEsol single point in VASP, on the coarse mesh, 9 runs (107 to 109 atoms): 588 to 1,337 s each on 16 vCPUs (AMD EPYC, Intel Xeon).", "a RPBE single point in VASP, on the coarse mesh, 9 runs (107 to 109 atoms): 817 to 1,295 s each on 16 vCPUs (AMD EPYC).", "a search for forms and paths with the learned potential PET-OMat-S 1.0, which only proposes structures (109 atoms): 1,327 s on 8 vCPUs (AMD EPYC).", "a search for forms and paths with the learned potential PET-MAD-S 1.6, which only proposes structures (109 atoms): 1,060 s on 8 vCPUs (AMD EPYC).", "the choice of the next runs, with any further paths from the learned potential PET-OMat-S 1.0, 4 runs: 1 to 4 s each on 4 vCPUs (AMD EPYC, Intel Xeon).", "a r²SCAN single point in VASP, to screen a proposed structure, 54 runs (107 to 109 atoms): 463 to 2,642 s each on 16 vCPUs (AMD EPYC, Intel Xeon).", "a r²SCAN relaxation in VASP, with the guest's force constants, 6 runs (108 to 109 atoms): 1,659 to 3,944 s each on 32 vCPUs (AMD EPYC).", "a r²SCAN search for a saddle in VASP, with the guest's force constants and a descent to its ends, 2 runs (109 atoms): 5,568 to 6,861 s each on 32 vCPUs (AMD EPYC, Intel Xeon).", "PBEsol single points in VASP, with and without spin, 4 runs (108 to 109 atoms): 1,291 to 1,903 s each on 16 vCPUs (AMD EPYC, Intel Xeon).", "a search for single sites' forms with the learned potential PET-MAD-S 1.6, which only proposes structures, 2 runs (107 atoms): 471 to 826 s each on 4 vCPUs (AMD EPYC).", "a search for single sites' forms with the learned potential PET-OMat-S 1.0, which only proposes structures, 2 runs (107 atoms): 535 to 599 s each on 4 vCPUs (AMD EPYC).", "a r²SCAN relaxation in VASP, 3 runs (107 atoms): 911 to 1,041 s each on 32 vCPUs (AMD EPYC).", "a search for the guest's forms at a vacancy with the learned potential PET-OMat-S 1.0, which only proposes structures, 4 runs (108 atoms): 160 to 221 s each on 8 vCPUs (AMD EPYC).", "a search for the guest's forms at a vacancy with the learned potential PET-MAD-S 1.6, which only proposes structures, 2 runs (108 atoms): 176 to 215 s each on 8 vCPUs (AMD EPYC)."]}